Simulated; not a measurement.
{"material": "Fd-3m LiGa(110) on I4₁/amd ScVO₄(100)", "family": "metals on semiconductors and insulators", "design": {"substrate": "ScVO4", "film": "LiGa", "fit": 1}, "method": "One abrupt interface between two stoichiometric slabs in vacuum, at 0 K, with the film strained to the substrate. Indices are on the axes of each space group's standard setting. Each crystal was relaxed beforehand in r²SCAN+rVV10 in VASP. The learned potential PET-MAD ranked its faces and endings, and with D3 chose the arrangement, and but for magnetic metals and some other magnets set the film's thinning and inner displacements and each slab's far face, which DFT holds as they are. r²SCAN+rVV10 in our DFT code (PAW, 480 eV, dipole correction) relaxed up to 6 Å on each side of the interface, and the same atoms of each slab alone, for up to three pairs of endings. The values are those of the pair with the highest work of separation less the cost of its two cuts, which is the potential's less what the bare slabs gain in DFT. Band edges are those of the unstrained bulk crystals in HSE06, plus any spin–orbit shift from r²SCAN in VASP, lined up by the atoms' potentials in each slab's middle, and followed to the interface along any field there.", "check_against_measurements": {"summary": "The barriers were compared with published measurements on 249 pairs, whatever face was measured and with a pair's two barriers related by its measured gap, and were 0.45 eV off for electrons and 0.53 for holes (root mean square), with the largest misses on wide gaps. Their differences between two substrates under one metal beat predicting none, though for electrons only narrowly without the gaps of over 5 eV, but those between two metals on one substrate didn't: they were 0.44 eV off against 0.38, though 70% of those measured at 0.2 eV or more had the right sign. The works were compared with those of 62 pairs, mostly from liquid drops on ceramics or glass and then raised by 28% (the median by which the solid metals' calculated surface energies exceed their liquids' measured surface tensions), and were 0.76 J/m² too high on average, most of all on nitrides, SiC and diamond, and their differences were worse than predicting none (1.04 against 0.54 J/m²). The dipole is unchecked. Where two metals' barriers were calculated to differ by 0.65 eV or more, the measured difference was typically a third of that, so a ranking of metals is the calculation's, and may not hold in real contacts. The 25 electron barriers that were calculated at 0.6 eV or less, with 1.5 eV or more for holes, were 0.5 eV too low on average. About a fifth of the library was added after this comparison: most of its magnets, ordered alloys and semimetals, every crystal of over 24 atoms, and those with Pr, Nd or a noble gas. Eleven electron barriers with those metals, seven of them Cr's, were then 0.77 eV off, or 0.43 without Cr on BN, which was 2.2 eV too low. Three more were stopped unfinished.", "properties": {"electron barrier": {"bar": "missed, with an error in a change of substrate of 0.63 eV, against a bar of 0.40 and 1.31 for predicting no change", "least_change_taken_as_resolved": "0.65 eV"}, "hole barrier": {"bar": "missed, with an error in a change of substrate of 0.80 eV, against a bar of 0.40 and 1.71 for predicting no change", "least_change_taken_as_resolved": "0.8 eV"}}, "failed": {"a barrier's change between two metals on one substrate": "an error of 0.44 eV, against a bar of 0.40 and 0.38 for predicting no change", "work of separation": "an error in a change of 1.04 J/m², against a bar of 0.45 and 0.54 for predicting no change"}}, "known_limit": "Against measurements of liquid metals on crystals with a gap, this method's works of separation did worse than predicting no change. They are those of ideal, clean faces, and can be many times the measured ones, above all on diamond, SiC and nitrides.", "warnings": ["Nothing tests how far the two crystals would react in time, or whether this interface could be grown. Other faces, endings or oxygen contents can give very different values."], "caution": "Some of these results are doubtful; see the notes after them.", "substrate": {"formula": "ScVO4", "space_group": "I4_1/amd", "lattice_lengths_A": [6.775, 6.775, 6.118], "face": "(100)", "cells_in_the_ending": 1, "outer_planes_before_relaxing": "O₂, Sc₂V₂O₄ at 1.3 Å, O₂ at 2.6 Å", "on_the_relaxed_bare_face": "each element's outermost atom lies at a depth of 0.0 Å for O, 1.2 Å for V and 1.3 Å for Sc", "hse06_gap_eV": 4.14, "r2scan_rvv10_gap_without_spin_orbit_coupling_eV": 2.99, "spin_orbit_coupling_included": false, "bare_ionisation_energy_eV": 8.79, "bare_electron_affinity_eV": 4.65}, "film": {"formula": "LiGa", "space_group": "Fd-3m", "lattice_lengths_A": [6.139, 6.139, 6.139], "face": "(110)", "cells_in_the_ending": 1, "outer_planes_before_relaxing": "Li₂Ga₂, Li₂Ga₂ at 2.2 Å", "on_the_relaxed_bare_face": "each element's outermost atom lies at a depth of 0.0 Å for Li and 0.4 Å for Ga", "note": "The lattice lengths are the unstrained crystal's, and the bare levels the strained film's.", "bare_work_function_eV": 4.07}, "fit": "3 cells of LiGa(110) on 2 of ScVO₄(100), with [001] along [001], in 82.9 Å² and 216 atoms; the film is strained by +4.0% and −0.4% in the plane and +0.2% along its normal", "values": {"electron_barrier_eV": 0.28, "hole_barrier_eV": 3.86, "work_of_separation_J_per_m2": 1.03, "shortest_distance_across_A": 1.85, "interface_dipole_eV": -0.86}, "standard_errors": {"electron_barrier_eV": 0.2, "hole_barrier_eV": 0.2, "interface_dipole_eV": 0.2}, "definitions": {"electron_barrier_eV": "The substrate's conduction edge less the Fermi level.", "hole_barrier_eV": "The Fermi level less the substrate's valence edge.", "work_of_separation_J_per_m2": "The energy to part the interface into two relaxed slabs, with the film still strained.", "shortest_distance_across_A": "The shortest distance between an atom of the substrate and one of the film.", "interface_dipole_eV": "How far joining raises the film's levels against the substrate's, from where a common vacuum level puts them.", "standard_errors": "Rough allowances for tied endings, a field in a slab, charge in r²SCAN's bands or a semimetal's gap on the k-mesh. They aren't statistical, and leave out the method's own error."}, "search": ["the learned potential PET-MAD, with D3's dispersion, relaxed 32 placings, and has a work of separation of 1.27 J/m² for this one", "ScVO₄ ends, before relaxing and in one cell of its face, in O₂, Sc₂V₂O₄ at 1.3 Å, O₂ at 2.6 Å", "LiGa ends, before relaxing and in one cell of its face, in Li₂Ga₂, Li₂Ga₂ at 2.2 Å"], "other_endings": [], "bonding": "shortest distance across 1.85 Å (Li–O, the film's atom first); contacts within 1.17 times their covalent radii and 0.7 Å of both atoms' shortest: Li–O 13.3 per nm² at 1.85–2.22 Å, Li–V 2.4 per nm² at 2.59–2.66 Å", "structure": {"cell_A": [[6.118, 0.0, 0.0], [0.0, 13.55, 0.0], [0.0, 0.0, 46.08]], "symbols": "O O Sc Sc V V O O O O O O O O Sc Sc V V O O O O O O O O Sc Sc V V O O O O O O O O Sc Sc V V O O O O O O O O Sc Sc V V O O O O O O O O Sc Sc V V O O O O O O O O Sc Sc V V O O O O O O O O Sc Sc V V O O O O O O O O Sc Sc V V O O O O O O O O Sc Sc V V O O O O O O O O Sc Sc V V O O O O O O O O Sc Sc V V O O O O O O Li Li Ga Ga Li Li Ga Ga Li Li Ga Ga Li Li Ga Ga Li Li Ga Ga Li Li Ga Ga Li Li Ga Ga Li Li Ga Ga Li Li Ga Ga Li Li Ga Ga Li Li Ga Ga Li Li Ga Ga Li Li Ga Ga Li Li Ga Ga Li Li Ga Ga Li Li Ga Ga Li Li Ga Ga Li Li Ga Ga", "substrate_atoms": 144, "positions_from_the_learned_potential_A": [[4.9, 3.38, 6.81], [5.81, 13.55, 6.82], [1.47, 13.55, 8.13], [3.13, 3.38, 8.14], [6.1, 3.39, 7.96], [4.61, 13.55, 7.96], [1.12, 2.09, 7.91], [3.47, 1.29, 7.92], [1.12, 4.68, 7.91], [3.47, 5.48, 7.91], [5.66, 13.54, 9.35], [5.05, 3.39, 9.34], [1.95, 13.55, 10.13], [2.64, 3.39, 10.13], [4.61, 3.39, 11.41], [6.1, 13.55, 11.41], [3.06, 13.55, 11.43], [1.53, 3.39, 11.43], [4.15, 5.47, 11.44], [0.44, 4.69, 11.44], [4.15, 1.31, 11.43], [0.44, 2.08, 11.43], [2.62, 3.39, 12.73], [1.97, 0.0, 12.73], [5.02, 3.39, 13.5], [5.68, 0.0, 13.5], [1.53, 0.0, 14.81], [3.06, 3.39, 14.81], [0.0, 3.39, 14.81], [4.59, 0.0, 14.81], [1.09, 2.08, 14.81], [3.5, 1.31, 14.81], [1.09, 4.7, 14.81], [3.5, 5.47, 14.81], [5.68, 0.0, 16.12], [5.02, 3.39, 16.12], [1.97, 0.0, 16.89], [2.62, 3.39, 16.89], [4.59, 3.39, 18.2], [0.0, 0.0, 18.2], [3.06, 0.0, 18.2], [1.53, 3.39, 18.2], [4.15, 5.47, 18.2], [0.44, 4.7, 18.2], [4.15, 1.31, 18.2], [0.44, 2.08, 18.2], [2.62, 3.39, 19.51], [1.97, 0.0, 19.51], [5.02, 3.39, 20.28], [5.68, 0.0, 20.28], [1.55, 0.0, 21.52], [3.05, 3.39, 21.5], [0.01, 3.39, 21.57], [4.58, 0.0, 21.56], [1.1, 2.08, 21.58], [3.5, 1.31, 21.6], [1.1, 4.69, 21.59], [3.5, 5.47, 21.6], [5.71, 13.55, 22.86], [5.08, 3.36, 22.92], [1.95, 0.0, 23.76], [2.64, 3.37, 23.67], [4.59, 3.4, 24.88], [6.09, 0.0, 24.8], [3.1, 13.55, 25.01], [1.56, 3.41, 24.97], [4.14, 5.46, 25.03], [0.44, 4.71, 24.96], [4.21, 1.3, 24.96], [0.5, 2.05, 25.18], [2.66, 3.36, 26.28], [2.14, 13.53, 26.46], [4.9, 10.16, 6.81], [5.81, 6.77, 6.82], [1.47, 6.77, 8.13], [3.13, 10.16, 8.14], [6.1, 10.16, 7.96], [4.61, 6.77, 7.96], [1.12, 8.87, 7.91], [3.47, 8.07, 7.92], [1.12, 11.45, 7.91], [3.47, 12.25, 7.91], [5.66, 6.77, 9.35], [5.05, 10.16, 9.34], [1.95, 6.77, 10.13], [2.64, 10.16, 10.13], [4.61, 10.16, 11.41], [6.1, 6.77, 11.41], [3.06, 6.77, 11.43], [1.53, 10.16, 11.43], [4.15, 12.24, 11.44], [0.44, 11.46, 11.44], [4.15, 8.08, 11.43], [0.44, 8.86, 11.43], [2.62, 10.16, 12.73], [1.97, 6.77, 12.73], [5.02, 10.16, 13.5], [5.68, 6.77, 13.5], [1.53, 6.77, 14.81], [3.06, 10.16, 14.81], [0.0, 10.16, 14.81], [4.59, 6.77, 14.81], [1.09, 8.85, 14.81], [3.5, 8.08, 14.81], [1.09, 11.47, 14.81], [3.5, 12.24, 14.81], [5.68, 6.77, 16.12], [5.02, 10.16, 16.12], [1.97, 6.77, 16.89], [2.62, 10.16, 16.89], [4.59, 10.16, 18.2], [0.0, 6.77, 18.2], [3.06, 6.77, 18.2], [1.53, 10.16, 18.2], [4.15, 12.24, 18.2], [0.44, 11.47, 18.2], [4.15, 8.08, 18.2], [0.44, 8.85, 18.2], [2.62, 10.16, 19.51], [1.97, 6.77, 19.51], [5.02, 10.16, 20.28], [5.68, 6.77, 20.28], [1.54, 6.78, 21.51], [3.07, 10.17, 21.49], [0.02, 10.17, 21.56], [4.58, 6.78, 21.57], [1.1, 8.86, 21.59], [3.5, 8.08, 21.59], [1.11, 11.47, 21.57], [3.5, 12.25, 21.6], [5.68, 6.78, 22.9], [5.08, 10.2, 22.91], [1.97, 6.77, 23.7], [2.67, 10.18, 23.65], [4.6, 10.16, 24.86], [6.1, 6.79, 24.85], [3.03, 6.77, 25.02], [1.54, 10.14, 24.92], [4.2, 12.25, 24.96], [0.5, 11.51, 25.15], [4.12, 8.1, 25.06], [0.4, 8.87, 24.9], [2.58, 10.15, 26.28], [1.91, 6.89, 26.32], [0.03, 2.04, 39.26], [4.37, 4.31, 39.27], [1.51, 4.3, 39.02], [2.9, 2.05, 39.03], [3.0, 4.31, 36.82], [1.42, 2.05, 36.82], [4.51, 2.05, 36.89], [6.01, 4.31, 36.89], [6.02, 2.05, 34.66], [4.51, 4.31, 34.66], [1.43, 4.31, 34.66], [2.99, 2.05, 34.66], [2.95, 4.32, 32.48], [1.48, 2.05, 32.48], [4.48, 2.05, 32.43], [6.05, 4.31, 32.46], [0.08, 2.04, 30.33], [4.43, 4.29, 30.37], [1.46, 4.32, 30.24], [2.91, 2.05, 30.19], [3.01, 4.22, 27.88], [1.35, 1.76, 27.02], [4.7, 2.07, 28.3], [5.91, 4.28, 28.23], [0.03, 6.56, 39.26], [4.37, 8.82, 39.27], [1.51, 8.82, 39.02], [2.9, 6.56, 39.03], [3.0, 8.82, 36.82], [1.42, 6.57, 36.82], [4.51, 6.56, 36.89], [6.01, 8.82, 36.89], [6.02, 6.56, 34.66], [4.51, 8.82, 34.66], [1.43, 8.82, 34.66], [2.99, 6.57, 34.66], [2.93, 8.84, 32.44], [1.47, 6.58, 32.51], [4.46, 6.58, 32.48], [6.04, 8.83, 32.42], [6.08, 6.58, 30.47], [4.35, 8.84, 30.26], [1.47, 8.81, 30.14], [2.92, 6.55, 30.26], [2.87, 8.56, 27.26], [1.25, 6.53, 28.01], [4.64, 6.54, 28.33], [5.85, 8.84, 28.16], [0.03, 11.08, 39.26], [4.37, 13.34, 39.27], [1.51, 13.34, 39.02], [2.9, 11.08, 39.03], [3.0, 13.34, 36.82], [1.42, 11.08, 36.82], [4.51, 11.08, 36.89], [6.01, 13.34, 36.89], [6.02, 11.08, 34.66], [4.51, 13.34, 34.66], [1.43, 13.34, 34.66], [2.99, 11.08, 34.66], [2.95, 13.33, 32.53], [1.47, 11.09, 32.47], [4.48, 11.08, 32.42], [6.07, 13.34, 32.49], [0.06, 11.06, 30.28], [4.43, 13.35, 30.49], [1.46, 13.33, 30.29], [2.91, 11.09, 30.18], [3.08, 13.43, 28.1], [1.37, 11.67, 26.99], [4.64, 11.07, 28.24], [5.82, 13.36, 28.34]], "relaxed_positions_A": [[4.9, 3.38, 6.81], [5.81, 13.55, 6.82], [1.47, 13.55, 8.13], [3.13, 3.38, 8.14], [6.1, 3.39, 7.96], [4.61, 13.55, 7.96], [1.12, 2.09, 7.91], [3.47, 1.29, 7.92], [1.12, 4.68, 7.91], [3.47, 5.48, 7.91], [5.66, 13.54, 9.35], [5.05, 3.39, 9.34], [1.95, 13.55, 10.13], [2.64, 3.39, 10.13], [4.61, 3.39, 11.41], [6.1, 13.55, 11.41], [3.06, 13.55, 11.43], [1.53, 3.39, 11.43], [4.15, 5.47, 11.44], [0.44, 4.69, 11.44], [4.15, 1.31, 11.43], [0.44, 2.08, 11.43], [2.62, 3.39, 12.73], [1.97, 0.0, 12.73], [5.02, 3.39, 13.5], [5.68, 0.0, 13.5], [1.53, 0.0, 14.81], [3.06, 3.39, 14.81], [0.0, 3.39, 14.81], [4.59, 0.0, 14.81], [1.09, 2.08, 14.81], [3.5, 1.31, 14.81], [1.09, 4.7, 14.81], [3.5, 5.47, 14.81], [5.68, 0.0, 16.12], [5.02, 3.39, 16.12], [1.97, 0.0, 16.89], [2.62, 3.39, 16.89], [4.59, 3.39, 18.2], [0.0, 0.0, 18.2], [3.06, 0.0, 18.2], [1.53, 3.39, 18.2], [4.15, 5.47, 18.2], [0.44, 4.7, 18.2], [4.15, 1.31, 18.2], [0.44, 2.08, 18.2], [2.62, 3.39, 19.51], [1.97, 0.0, 19.51], [5.02, 3.39, 20.28], [5.68, 0.0, 20.28], [1.55, 0.0, 21.59], [3.06, 3.39, 21.55], [0.02, 3.39, 21.57], [4.59, 0.0, 21.57], [1.11, 2.08, 21.57], [3.5, 1.31, 21.6], [1.1, 4.7, 21.59], [3.5, 5.46, 21.59], [5.72, 13.55, 22.86], [5.06, 3.36, 22.91], [1.94, 0.02, 23.74], [2.65, 3.37, 23.65], [4.58, 3.41, 24.89], [6.14, 0.01, 24.84], [3.14, 13.55, 24.98], [1.57, 3.42, 24.97], [4.14, 5.47, 25.04], [0.42, 4.7, 24.97], [4.26, 1.3, 24.95], [0.54, 2.04, 25.22], [2.73, 3.38, 26.25], [2.23, 13.54, 26.45], [4.9, 10.16, 6.81], [5.81, 6.77, 6.82], [1.47, 6.77, 8.13], [3.13, 10.16, 8.14], [6.1, 10.16, 7.96], [4.61, 6.77, 7.96], [1.12, 8.87, 7.91], [3.47, 8.07, 7.92], [1.12, 11.45, 7.91], [3.47, 12.25, 7.91], [5.66, 6.77, 9.35], [5.05, 10.16, 9.34], [1.95, 6.77, 10.13], [2.64, 10.16, 10.13], [4.61, 10.16, 11.41], [6.1, 6.77, 11.41], [3.06, 6.77, 11.43], [1.53, 10.16, 11.43], [4.15, 12.24, 11.44], [0.44, 11.46, 11.44], [4.15, 8.08, 11.43], [0.44, 8.86, 11.43], [2.62, 10.16, 12.73], [1.97, 6.77, 12.73], [5.02, 10.16, 13.5], [5.68, 6.77, 13.5], [1.53, 6.77, 14.81], [3.06, 10.16, 14.81], [0.0, 10.16, 14.81], [4.59, 6.77, 14.81], [1.09, 8.85, 14.81], [3.5, 8.08, 14.81], [1.09, 11.47, 14.81], [3.5, 12.24, 14.81], [5.68, 6.77, 16.12], [5.02, 10.16, 16.12], [1.97, 6.77, 16.89], [2.62, 10.16, 16.89], [4.59, 10.16, 18.2], [0.0, 6.77, 18.2], [3.06, 6.77, 18.2], [1.53, 10.16, 18.2], [4.15, 12.24, 18.2], [0.44, 11.47, 18.2], [4.15, 8.08, 18.2], [0.44, 8.85, 18.2], [2.62, 10.16, 19.51], [1.97, 6.77, 19.51], [5.02, 10.16, 20.28], [5.68, 6.77, 20.28], [1.54, 6.78, 21.56], [3.08, 10.17, 21.54], [0.02, 10.17, 21.56], [4.58, 6.78, 21.57], [1.1, 8.85, 21.58], [3.5, 8.09, 21.59], [1.12, 11.47, 21.57], [3.5, 12.25, 21.6], [5.68, 6.78, 22.9], [5.07, 10.2, 22.9], [1.96, 6.78, 23.67], [2.66, 10.17, 23.63], [4.54, 10.14, 24.86], [6.08, 6.79, 24.88], [2.99, 6.76, 25.02], [1.52, 10.13, 24.91], [4.23, 12.24, 24.94], [0.54, 11.53, 25.17], [4.1, 8.08, 25.1], [0.34, 8.89, 24.92], [2.61, 10.12, 26.25], [1.79, 6.88, 26.27], [0.01, 2.04, 39.34], [4.35, 4.31, 39.34], [1.49, 4.3, 39.1], [2.88, 2.05, 39.1], [2.98, 4.31, 36.9], [1.4, 2.05, 36.9], [4.49, 2.05, 36.97], [5.99, 4.31, 36.97], [6.0, 2.05, 34.74], [4.5, 4.31, 34.74], [1.41, 4.31, 34.73], [2.97, 2.05, 34.73], [2.93, 4.31, 32.55], [1.47, 2.04, 32.54], [4.47, 2.05, 32.49], [6.04, 4.31, 32.54], [0.09, 2.06, 30.39], [4.42, 4.28, 30.41], [1.44, 4.33, 30.28], [2.9, 2.04, 30.24], [3.02, 4.21, 27.89], [1.44, 1.75, 27.04], [4.7, 2.05, 28.36], [5.91, 4.27, 28.28], [0.01, 6.56, 39.34], [4.35, 8.82, 39.34], [1.49, 8.82, 39.1], [2.88, 6.56, 39.1], [2.98, 8.82, 36.9], [1.4, 6.57, 36.9], [4.49, 6.56, 36.97], [5.99, 8.82, 36.97], [6.0, 6.56, 34.74], [4.5, 8.82, 34.74], [1.41, 8.82, 34.73], [2.97, 6.57, 34.73], [2.91, 8.83, 32.52], [1.45, 6.57, 32.57], [4.45, 6.57, 32.55], [6.03, 8.82, 32.49], [6.06, 6.59, 30.5], [4.32, 8.85, 30.33], [1.46, 8.81, 30.19], [2.92, 6.55, 30.29], [2.83, 8.55, 27.27], [1.26, 6.49, 28.0], [4.62, 6.52, 28.35], [5.84, 8.81, 28.25], [0.01, 11.08, 39.34], [4.35, 13.34, 39.34], [1.49, 13.34, 39.1], [2.88, 11.08, 39.1], [2.98, 13.34, 36.9], [1.4, 11.08, 36.9], [4.49, 11.08, 36.97], [5.99, 13.34, 36.97], [6.0, 11.08, 34.74], [4.5, 13.34, 34.74], [1.41, 13.34, 34.73], [2.97, 11.08, 34.73], [2.94, 13.33, 32.56], [1.45, 11.09, 32.52], [4.47, 11.08, 32.48], [6.05, 13.34, 32.56], [0.05, 11.05, 30.31], [4.49, 13.35, 30.46], [1.42, 13.33, 30.31], [2.91, 11.1, 30.22], [3.1, 13.42, 28.11], [1.48, 11.68, 26.99], [4.63, 11.07, 28.25], [5.87, 13.35, 28.25]], "largest_force_eV_per_A": 0.049}, "notes_on_the_results": {"warnings": ["The Fermi level has reached r²SCAN's own conduction band, whose carriers hold it back, so the barriers are less sure. The edges are read just behind the relaxed atoms.", "The joined cell has rearranged, moving an atom of Li in LiGa by 1.3 Å, and another search could end elsewhere."]}, "run_times": ["structure search with the learned potential PET-MAD and D3 (216 atoms): 775 s on 16 vCPUs (AMD EPYC).", "r²SCAN+rVV10 potentials and edges of a bulk crystal in our DFT code (12 atoms): 7 s on 16 vCPUs (AMD EPYC).", "HSE06 band edges of a bulk crystal in our DFT code (12 atoms): 10 s on 16 vCPUs (AMD EPYC).", "r²SCAN+rVV10 relaxation of a slab in our DFT code, 3 runs (72 to 216 atoms): 193 to 1,211 s each on 16 vCPUs (Intel Xeon).", "r²SCAN+rVV10 single point of a slab in our DFT code (216 atoms): 575 s on 60 vCPUs (Intel Xeon).", "r²SCAN+rVV10 single point of a slab in our DFT code, 2 runs (72 to 144 atoms): 69 to 292 s each on 16 vCPUs (Intel Xeon)."]}